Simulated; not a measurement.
{"material": "Pbcn MgNb₂O₆(100) on C2/c SnNb₂O₆(100)", "family": "junctions of semiconductors and insulators", "design": {"substrate": "SnNb2O6", "film": "MgNb2O6", "fit": 1}, "method": "One abrupt interface between two stoichiometric slabs in vacuum, at 0 K, with the film strained to the substrate. Indices are on the axes of each space group's standard setting. Each crystal was relaxed beforehand in r²SCAN+rVV10 in VASP. The learned potential PET-MAD ranked its faces and endings, and with D3 chose the arrangement, and but for magnetic metals and some other magnets set the film's thinning and inner displacements and each slab's far face, which DFT holds as they are. r²SCAN+rVV10 in our DFT code (PAW, 480 eV, dipole correction) relaxed up to 6 Å on each side of the interface, and the same atoms of each slab alone, for up to three pairs of endings. The values are those of the pair with the highest work of separation less the cost of its two cuts, which is the potential's less what the bare slabs gain in DFT. Band edges are those of the unstrained bulk crystals in HSE06, plus any spin–orbit shift from r²SCAN in VASP, lined up by the atoms' potentials in each slab's middle, and followed to the interface along any field there.", "check_against_measurements": {"summary": "The valence offsets were compared with published measurements on 103 pairs, whatever face was measured, and the conduction offsets on 40, many of them derived from measured gaps. They were 0.91 and 0.93 eV off (root mean square). Half of the valence offsets were within 0.38 eV, but 19 missed by over 1 eV, and the worst by 3.9 eV. Sorted afterwards, those with a face that is said to be made neutral by a partly filled plane, or with a warning of a field, did no better than predicting no change, and those with a gap of over 6 eV were about 1.2 eV off. The work and the dipole are unchecked. About a fifth of the library was added after this comparison: most of its magnets, ordered alloys and semimetals, every crystal of over 24 atoms, and those with Pr, Nd or a noble gas.", "properties": {"valence offset": {"bar": "missed, with a mean error in a change of 0.92 eV, against a bar of 0.35 and 1.76 for predicting no change", "least_change_taken_as_resolved": "0.95 eV"}, "conduction offset": {"bar": "missed, with a mean error in a change of 0.70 eV, against a bar of 0.35 and 1.42 for predicting no change", "least_change_taken_as_resolved": "0.95 eV"}}}, "known_limit": "Our DFT code often warns that a k-mesh, which is shifted off Γ, lacks the crystal's symmetry. For 107 bulk crystals with that warning, the HSE06 gaps were within 0.1 eV of VASP's. Its effect on the slabs is untested.", "warnings": ["Only those faces of MgNb₂O₆ that have small cells were tried, so it may have one of lower energy.", "Nothing tests how far the two crystals would react in time, or whether this interface could be grown. Other faces, endings or oxygen contents can give very different values."], "caution": "Some of these results are doubtful; see the notes after them.", "substrate": {"formula": "SnNb2O6", "space_group": "C2/c", "lattice_lengths_A": [17.081, 4.876, 5.55], "face": "(100)", "cells_in_the_ending": 1, "outer_planes_before_relaxing": "Sn, O₂ at 1.2 Å, O₂ at 2.4 Å, Nb₂ at 2.9 Å (the cut goes through a plane of Sn₂, and leaves it partly filled, with Sn)", "on_the_relaxed_bare_face": "each element's outermost atom lies at a depth of 0.0 Å for Sn, 0.8 Å for O and 2.4 Å for Nb", "hse06_gap_eV": 2.48, "r2scan_rvv10_gap_without_spin_orbit_coupling_eV": 1.91, "spin_orbit_coupling_included": true, "bare_ionisation_energy_eV": 5.57, "bare_electron_affinity_eV": 3.09}, "film": {"formula": "MgNb2O6", "space_group": "Pbcn", "lattice_lengths_A": [14.157, 5.684, 5.014], "face": "(100)", "cells_in_the_ending": 1, "outer_planes_before_relaxing": "Mg, O₄ at 1.2 Å, Nb₂ at 2.3 Å (the cut goes through a plane of Mg₂, and leaves it partly filled, with Mg)", "on_the_relaxed_bare_face": "each element's outermost atom lies at a depth of 0.0 Å for Mg, 0.4 Å for O and 1.6 Å for Nb", "note": "The lattice lengths are the unstrained crystal's, and the bare levels the strained film's.", "hse06_gap_eV": 5.18, "r2scan_rvv10_gap_without_spin_orbit_coupling_eV": 4.09, "spin_orbit_coupling_included": true, "bare_ionisation_energy_eV": 6.23, "bare_electron_affinity_eV": 1.04}, "fit": "1 cell of MgNb₂O₆(100) on 1 of SnNb₂O₆(100), with [001] along [010], in 27.1 Å² and 108 atoms; the film is strained by −2.4% and −2.8% in the plane and +2.7% along its normal", "values": {"valence_offset_eV": -2.24, "conduction_offset_eV": 0.46, "work_of_separation_J_per_m2": 1.79, "shortest_distance_across_A": 1.99, "interface_dipole_eV": -1.58, "alignment": "straddling (type I), with the lower conduction edge in SnNb₂O₆ and the higher valence edge in SnNb₂O₆"}, "standard_errors": {}, "definitions": {"valence_offset_eV": "The film's valence edge less the substrate's.", "conduction_offset_eV": "The film's conduction edge less the substrate's.", "work_of_separation_J_per_m2": "The energy to part the interface into two relaxed slabs, with the film still strained.", "shortest_distance_across_A": "The shortest distance between an atom of the substrate and one of the film.", "interface_dipole_eV": "How far joining raises the film's levels against the substrate's, from where a common vacuum level puts them."}, "search": ["the learned potential PET-MAD, with D3's dispersion, relaxed 32 placings, and has a work of separation of 1.86 J/m² for this one", "SnNb₂O₆ ends, before relaxing and in one cell of its face, in Sn, O₂ at 1.2 Å, O₂ at 2.4 Å, Nb₂ at 2.9 Å (the cut goes through a plane of Sn₂, and leaves it partly filled, with Sn)", "MgNb₂O₆ ends, before relaxing and in one cell of its face, in Mg, O₄ at 1.2 Å, Nb₂ at 2.3 Å (the cut goes through a plane of Mg₂, and leaves it partly filled, with Mg)"], "other_endings": [], "bonding": "shortest distance across 1.99 Å (Mg–O, the film's atom first); contacts within 1.17 times their covalent radii and 0.7 Å of both atoms' shortest: Mg–O 7.4 per nm² at 1.99–2.13 Å, O–Sn 3.7 per nm² at 2.23 Å", "structure": {"cell_A": [[4.876, 0.0, 0.0], [0.0, 5.55, 0.0], [0.0, 0.0, 60.48]], "symbols": "Sn O O O O Nb Nb O O O O Nb Nb O O O O Sn Sn O O O O Nb Nb O O O O Nb Nb O O O O Sn Sn O O O O Nb Nb O O O O Nb Nb O O O O Sn Mg O O O O Nb Nb O O O O Nb Nb O O O O Mg Mg O O O O Nb Nb O O O O Nb Nb O O O O Mg Mg O O O O Nb Nb O O O O Nb Nb O O O O Mg", "substrate_atoms": 54, "positions_from_the_learned_potential_A": [[1.0, 0.71, 6.96], [1.97, 4.57, 7.73], [2.61, 1.7, 7.85], [0.11, 2.81, 8.9], [4.8, 0.15, 8.81], [1.27, 4.15, 9.37], [3.53, 1.46, 9.41], [2.19, 0.39, 10.3], [2.71, 3.18, 10.27], [0.25, 4.39, 11.27], [4.6, 1.6, 11.33], [1.17, 0.62, 12.17], [3.71, 3.4, 12.17], [2.24, 2.05, 12.63], [2.64, 4.83, 12.63], [0.39, 0.19, 13.83], [4.49, 2.97, 13.83], [3.74, 1.09, 15.07], [1.14, 3.86, 15.07], [4.49, 4.76, 16.3], [0.39, 1.98, 16.3], [2.64, 2.9, 17.5], [2.24, 0.12, 17.5], [3.71, 4.33, 17.96], [1.17, 1.55, 17.96], [4.57, 0.59, 18.81], [0.31, 3.37, 18.81], [2.75, 4.51, 19.86], [2.13, 1.73, 19.86], [3.61, 0.77, 20.71], [1.27, 3.55, 20.71], [4.67, 2.2, 21.17], [0.2, 4.98, 21.17], [2.83, 0.34, 22.37], [2.05, 3.12, 22.37], [1.3, 1.24, 23.6], [3.58, 4.01, 23.6], [2.05, 4.91, 24.84], [2.83, 2.13, 24.84], [0.2, 3.05, 26.04], [4.67, 0.27, 26.04], [1.29, 4.46, 26.51], [3.62, 1.7, 26.49], [2.13, 0.75, 27.33], [2.74, 3.53, 27.35], [0.32, 4.64, 28.42], [4.55, 1.9, 28.4], [1.19, 0.96, 29.21], [3.74, 3.7, 29.29], [2.2, 2.39, 29.69], [2.66, 5.15, 29.7], [0.4, 0.53, 30.86], [4.41, 3.25, 30.99], [1.34, 4.37, 31.88], [1.64, 1.9, 53.52], [2.49, 3.58, 53.16], [0.06, 2.71, 52.87], [0.6, 0.13, 52.93], [2.96, 0.76, 52.84], [1.91, 4.75, 51.95], [4.35, 1.46, 51.74], [3.5, 5.2, 50.68], [1.07, 1.04, 50.58], [1.04, 3.82, 50.45], [3.44, 2.51, 50.41], [4.33, 4.25, 49.21], [1.87, 2.11, 49.18], [2.74, 3.75, 48.27], [0.3, 2.61, 48.26], [0.26, 5.35, 48.03], [2.7, 1.0, 48.03], [1.89, 4.99, 46.88], [4.33, 1.36, 46.88], [1.08, 1.01, 45.73], [3.53, 5.34, 45.73], [3.48, 2.61, 45.48], [1.04, 3.75, 45.48], [1.9, 2.1, 44.55], [4.34, 4.25, 44.55], [0.31, 2.52, 43.33], [2.75, 3.83, 43.33], [2.75, 1.06, 43.15], [0.32, 5.3, 43.15], [4.34, 1.48, 41.93], [1.9, 4.88, 41.92], [1.05, 0.97, 41.0], [3.48, 5.38, 41.0], [3.53, 2.57, 40.75], [1.09, 3.78, 40.75], [4.33, 4.14, 39.6], [1.89, 2.22, 39.6], [2.7, 3.78, 38.46], [0.26, 2.57, 38.45], [0.3, 5.38, 38.21], [2.74, 0.97, 38.21], [1.87, 4.87, 37.28], [4.32, 1.47, 37.29], [3.44, 5.33, 36.05], [1.0, 1.01, 36.0], [1.01, 3.79, 35.91], [3.48, 2.49, 35.87], [4.32, 4.27, 34.7], [1.91, 2.07, 34.63], [2.73, 3.76, 33.86], [0.34, 2.69, 33.67], [0.12, 5.4, 33.41], [2.63, 1.14, 33.26], [4.32, 1.55, 32.27]], "relaxed_positions_A": [[1.0, 0.71, 6.96], [1.97, 4.57, 7.73], [2.61, 1.7, 7.85], [0.11, 2.81, 8.9], [4.8, 0.15, 8.81], [1.27, 4.15, 9.37], [3.53, 1.46, 9.41], [2.19, 0.39, 10.3], [2.71, 3.18, 10.27], [0.25, 4.39, 11.27], [4.6, 1.6, 11.33], [1.17, 0.62, 12.17], [3.71, 3.4, 12.17], [2.24, 2.05, 12.63], [2.64, 4.83, 12.63], [0.39, 0.19, 13.83], [4.49, 2.97, 13.83], [3.74, 1.09, 15.07], [1.14, 3.86, 15.07], [4.49, 4.76, 16.3], [0.39, 1.98, 16.3], [2.64, 2.9, 17.5], [2.24, 0.12, 17.5], [3.71, 4.33, 17.96], [1.17, 1.55, 17.96], [4.57, 0.59, 18.81], [0.31, 3.37, 18.81], [2.75, 4.51, 19.86], [2.13, 1.73, 19.86], [3.61, 0.77, 20.71], [1.27, 3.55, 20.71], [4.67, 2.2, 21.17], [0.2, 4.98, 21.17], [2.83, 0.34, 22.37], [2.05, 3.12, 22.37], [1.3, 1.24, 23.6], [3.58, 4.01, 23.6], [2.05, 4.91, 24.84], [2.83, 2.13, 24.84], [0.2, 3.05, 26.04], [4.67, 0.27, 26.04], [1.28, 4.47, 26.5], [3.62, 1.71, 26.49], [2.13, 0.75, 27.33], [2.74, 3.52, 27.35], [0.31, 4.64, 28.41], [4.55, 1.89, 28.4], [1.19, 0.95, 29.21], [3.74, 3.69, 29.29], [2.2, 2.38, 29.7], [2.65, 5.14, 29.7], [0.39, 0.52, 30.87], [4.41, 3.23, 30.97], [1.34, 4.37, 31.87], [1.65, 1.89, 53.55], [2.5, 3.58, 53.19], [0.07, 2.7, 52.9], [0.61, 0.12, 52.96], [2.97, 0.76, 52.86], [1.92, 4.75, 51.98], [4.35, 1.45, 51.77], [3.51, 5.19, 50.71], [1.07, 1.03, 50.61], [1.04, 3.81, 50.48], [3.45, 2.5, 50.43], [4.34, 4.24, 49.23], [1.88, 2.1, 49.21], [2.74, 3.74, 48.29], [0.31, 2.6, 48.29], [0.26, 5.35, 48.05], [2.7, 1.0, 48.05], [1.9, 4.99, 46.9], [4.33, 1.35, 46.9], [1.09, 1.0, 45.75], [3.53, 5.34, 45.75], [3.49, 2.6, 45.51], [1.05, 3.74, 45.51], [1.91, 2.1, 44.58], [4.35, 4.24, 44.58], [0.32, 2.52, 43.36], [2.76, 3.82, 43.35], [2.76, 1.05, 43.18], [0.32, 5.29, 43.18], [4.34, 1.47, 41.95], [1.91, 4.87, 41.95], [1.05, 0.97, 41.02], [3.49, 5.37, 41.02], [3.53, 2.57, 40.78], [1.09, 3.78, 40.78], [4.34, 4.13, 39.63], [1.9, 2.21, 39.63], [2.71, 3.77, 38.48], [0.27, 2.57, 38.48], [0.31, 5.38, 38.24], [2.75, 0.96, 38.24], [1.88, 4.86, 37.31], [4.33, 1.47, 37.31], [3.43, 5.32, 36.08], [1.0, 1.0, 36.03], [1.01, 3.78, 35.94], [3.47, 2.49, 35.91], [4.33, 4.27, 34.72], [1.91, 2.06, 34.65], [2.74, 3.76, 33.89], [0.33, 2.68, 33.7], [0.13, 5.39, 33.44], [2.64, 1.14, 33.29], [4.32, 1.55, 32.28]], "largest_force_eV_per_A": 0.013}, "notes_on_the_results": {"warnings": ["SnNb₂O₆'s bare levels, and so the dipole, are those of its partly filled plane, and may be far from a real surface's. So may the line-up, where the crystals hardly bond.", "MgNb₂O₆'s bare levels, and so the dipole, are those of its partly filled plane, and may be far from a real surface's. So may the line-up, where the crystals hardly bond."]}, "run_times": ["structure search with the learned potential PET-MAD and D3 (108 atoms): 196 s on 16 vCPUs (Intel Xeon).", "r²SCAN+rVV10 potentials and edges of a bulk crystal in our DFT code, 2 runs (18 to 36 atoms): 7 to 25 s each on 16 vCPUs (AMD EPYC, Intel Xeon).", "HSE06 band edges of a bulk crystal in our DFT code, 2 runs (18 to 36 atoms): 12 to 15 s each on 60 vCPUs (AMD EPYC).", "r²SCAN+rVV10 relaxation of a slab in our DFT code, 3 runs (54 to 108 atoms): 38 to 612 s each on 16 vCPUs (AMD EPYC, Intel Xeon).", "r²SCAN+rVV10 single point of a slab in our DFT code, 3 runs (54 to 108 atoms): 27 to 143 s each on 16 vCPUs (AMD EPYC, Intel Xeon)."]}